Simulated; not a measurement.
{"formula": "ScAgGa2", "space_group": "Pnma", "property": "Bader charges", "method": {"name": "r²SCAN, with Bader's analysis of the density", "program": "our DFT code", "known_error": "In our tests on over 100 crystals, our DFT code's and VASP's mean charges of an element differed by 0.01 e in the median, and by about 0.3 e at most, in perchlorates, where our DFT code's match a calculation with all the electrons."}, "notes": ["Sites are numbered by element in the order of the structure's list, and are given only where an element's atoms differ by 0.05 e or more.", "A Bader charge is not an oxidation state: in a salt it's usually smaller, and in an alloy it also counts how the atoms share the space.", "Our own script averages the atoms' charges, and gives any maximum of the density on a bond between two like atoms of a non-metal or metalloid to those atoms.", "Electrons between the atoms, as in an electride, count as an atom's unless the density has a maximum there."], "values": {"mean_charges_e": {"Sc": 1.52, "Ag": -0.62, "Ga": -0.45}, "charges_of_unlike_sites_e": {"Ga1": -0.55, "Ga2": -0.35}, "mean_basin_volumes_Å3": {"Sc": 12.2, "Ag": 20.7, "Ga": 18.5}}, "structure": {"cell": {"a": 6.771, "b": 4.147, "c": 9.964}, "sites": [["Sc", "4c", 0.2241, 0.25, 0.1822], ["Ag", "4c", 0.4476, 0.25, 0.9068], ["Ga", "4c", 0.0641, 0.25, 0.8401], ["Ga", "4c", 0.3015, 0.25, 0.4683]], "relaxed_in": "r²SCAN", "starting_structure": "a guess, made by putting other elements into another crystal's structure, and relaxing or resizing it with learned potentials"}, "ground_state": {"method": "r²SCAN", "program": "our DFT code", "energy_above_hull_meV_per_atom": 5, "magnetic_order": "none"}, "run_times": {"this_property": ["Our DFT code, r²SCAN single point with Bader charges (16 atoms, 336 k-points): 20 s on 16 vCPUs (AMD EPYC)."]}}